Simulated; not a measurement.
{"series": "Adsorption of HNMe2 on rutile TiO₂(110)", "what_changes": "how the surface is ended", "about": "These values are gathered from the members' own records, and the series may have further members that aren't given here. A pair of members is compared in the methods that have both. The methods disagree on it if two put it in opposite orders, each by more than any stated margin, and it's otherwise too close to tell if one is within that margin. Signs are counted likewise. A percentage is null where the mean size is within the margin. Agreement between methods doesn't show that they're right.", "quantities": [{"quantity": "adsorption energy, in eV", "methods_and_checks": ["Plane-wave PAW DFT, with one adsorbate in a periodic slab's cell. A learned potential proposed the poses, r²SCAN+rVV10 relaxed the best, and the other functionals took its lowest structure, which they relaxed again on metals and left as it was elsewhere, so another form may be lower in them. Each value is for the lowest structure found in which the adsorbate stays whole, counted from the clean slab and the free adsorbate, and is negative for binding. A member that reacted in every start, or in effect in its lowest structure, is missing. Reactions weren't searched for and no barrier was calculated, so a member with no remark on a lower product may be only metastable too. Members can also differ in their cell, as each one's coverage shows, and unlike surfaces in their slab's thickness and in how fully they're ended."], "members": [{"member": "bare rutile TiO₂(110)", "note": "0.9 per nm²; N bonded to the surface's Ti at 2.25 Å, hydrogen-bonded", "r²SCAN+rVV10": -1.77, "rev-vdW-DF2": -1.59, "RPBE-D3": -1.62, "HSE06-D3": -1.8, "ωB97M-V": -1.82}, {"member": "chlorinated rutile TiO₂(110), with 2.6 terminal Cl and 2.6 bridging Cl per nm²", "note": "0.9 per nm²; N bonded to the surface's Ti at 2.28 Å, hydrogen-bonded; its class is unchecked against measurements", "r²SCAN+rVV10": -1.63, "rev-vdW-DF2": -1.41, "RPBE-D3": -1.44, "HSE06-D3": -1.66, "ωB97M-V": -1.74}, {"member": "fluorinated rutile TiO₂(110), with 5.2 terminal F and 5.2 bridging F per nm²", "note": "0.9 per nm²; N bonded to the surface's Ti at 2.34 Å; counted from a metastable form of the clean slab; its class is unchecked against measurements", "r²SCAN+rVV10": -0.9, "rev-vdW-DF2": -0.76, "RPBE-D3": -0.67, "HSE06-D3": -0.81, "ωB97M-V": -0.81}], "agreement": {"margin": 0.05, "all methods": {"on_each_member's_sign": {"agree": 3, "disagree": 0}, "on_each_pair's_order": {"agree": 3, "disagree": 0}}, "rev-vdW-DF2 against r²SCAN+rVV10": {"on_each_member's_sign": {"agree": 3, "disagree": 0}, "on_each_pair's_order": {"agree": 3, "disagree": 0}, "mean_difference": 0.18, "mean_absolute_difference_as_percent_of_the_mean_size": 12.6, "mean_absolute_difference_in_changes_between_members_as_percent_of_their_mean_size": 9.2}, "RPBE-D3 against r²SCAN+rVV10": {"on_each_member's_sign": {"agree": 3, "disagree": 0}, "on_each_pair's_order": {"agree": 3, "disagree": 0}, "mean_difference": 0.19, "mean_absolute_difference_as_percent_of_the_mean_size": 13.3, "mean_absolute_difference_in_changes_between_members_as_percent_of_their_mean_size": 9.2}, "HSE06-D3 against r²SCAN+rVV10": {"on_each_member's_sign": {"agree": 3, "disagree": 0}, "on_each_pair's_order": {"agree": 3, "disagree": 0}, "mean_difference": 0.01, "mean_absolute_difference_as_percent_of_the_mean_size": 3.5, "mean_absolute_difference_in_changes_between_members_as_percent_of_their_mean_size": 13.8}, "ωB97M-V against r²SCAN+rVV10": {"on_each_member's_sign": {"agree": 3, "disagree": 0}, "on_each_pair's_order": {"agree": 3, "disagree": 0}, "mean_difference": -0.0233, "mean_absolute_difference_as_percent_of_the_mean_size": 5.8, "mean_absolute_difference_in_changes_between_members_as_percent_of_their_mean_size": 23.0}}}]}